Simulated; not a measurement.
{"material": "P6/mmm ZrB₂(10-11) on P6₃mc BeO(11-20)", "family": "metals on semiconductors and insulators", "design": {"substrate": "BeO", "film": "ZrB2", "fit": 1}, "method": "One abrupt interface between two stoichiometric slabs in vacuum, at 0 K, with the film strained to the substrate. Indices are on the axes of each space group's standard setting. Each crystal was relaxed beforehand in r²SCAN+rVV10 in VASP. The learned potential PET-MAD ranked its faces and endings, and with D3 chose the arrangement, and but for magnetic metals and some other magnets set the film's thinning and inner displacements and each slab's far face, which DFT holds as they are. r²SCAN+rVV10 in our DFT code (PAW, 480 eV, dipole correction) relaxed up to 6 Å on each side of the interface, and the same atoms of each slab alone, for up to three pairs of endings. The values are those of the pair with the highest work of separation less the cost of its two cuts, which is the potential's less what the bare slabs gain in DFT. Band edges are those of the unstrained bulk crystals in HSE06, plus any spin–orbit shift from r²SCAN in VASP, lined up by the atoms' potentials in each slab's middle, and followed to the interface along any field there.", "check_against_measurements": {"summary": "The barriers were compared with published measurements on 249 pairs, whatever face was measured and with a pair's two barriers related by its measured gap, and were 0.45 eV off for electrons and 0.53 for holes (root mean square), with the largest misses on wide gaps. Their differences between two substrates under one metal beat predicting none, though for electrons only narrowly without the gaps of over 5 eV, but those between two metals on one substrate didn't: they were 0.44 eV off against 0.38, though 70% of those measured at 0.2 eV or more had the right sign. The works were compared with those of 62 pairs, mostly from liquid drops on ceramics or glass and then raised by 28% (the median by which the solid metals' calculated surface energies exceed their liquids' measured surface tensions), and were 0.76 J/m² too high on average, most of all on nitrides, SiC and diamond, and their differences were worse than predicting none (1.04 against 0.54 J/m²). The dipole is unchecked. Where two metals' barriers were calculated to differ by 0.65 eV or more, the measured difference was typically a third of that, so a ranking of metals is the calculation's, and may not hold in real contacts. The 25 electron barriers that were calculated at 0.6 eV or less, with 1.5 eV or more for holes, were 0.5 eV too low on average. About a fifth of the library was added after this comparison: most of its magnets, ordered alloys and semimetals, every crystal of over 24 atoms, and those with Pr, Nd or a noble gas. Eleven electron barriers with those metals, seven of them Cr's, were then 0.77 eV off, or 0.43 without Cr on BN, which was 2.2 eV too low. Three more were stopped unfinished.", "properties": {"electron barrier": {"bar": "missed, with an error in a change of substrate of 0.63 eV, against a bar of 0.40 and 1.31 for predicting no change", "least_change_taken_as_resolved": "0.65 eV"}, "hole barrier": {"bar": "missed, with an error in a change of substrate of 0.80 eV, against a bar of 0.40 and 1.71 for predicting no change", "least_change_taken_as_resolved": "0.8 eV"}}, "failed": {"a barrier's change between two metals on one substrate": "an error of 0.44 eV, against a bar of 0.40 and 0.38 for predicting no change", "work of separation": "an error in a change of 1.04 J/m², against a bar of 0.45 and 0.54 for predicting no change"}}, "known_limit": "Against measurements of liquid metals on crystals with a gap, this method's works of separation did worse than predicting no change. They are those of ideal, clean faces, and can be many times the measured ones, above all on diamond, SiC and nitrides.", "warnings": ["Nothing tests how far the two crystals would react in time, or whether this interface could be grown. Other faces, endings or oxygen contents can give very different values."], "substrate": {"formula": "BeO", "space_group": "P6_3mc", "lattice_lengths_A": [2.689, 2.689, 4.366], "face": "(11-20)", "cells_in_the_ending": 1, "outer_planes_before_relaxing": "Be₂O₂, Be₂O₂ at 1.3 Å, Be₂O₂ at 2.7 Å", "on_the_relaxed_bare_face": "each element's outermost atom lies at a depth of 0.0 Å for O and 0.2 Å for Be", "hse06_gap_eV": 9.59, "r2scan_rvv10_gap_without_spin_orbit_coupling_eV": 8.51, "spin_orbit_coupling_included": false, "bare_ionisation_energy_eV": 8.56, "bare_electron_affinity_eV": -1.03}, "film": {"formula": "ZrB2", "space_group": "P6/mmm", "lattice_lengths_A": [3.165, 3.165, 3.547], "face": "(10-11)", "cells_in_the_ending": 1, "outer_planes_before_relaxing": "B, Zr at 0.4 Å, B at 0.7 Å, B at 2.2 Å", "on_the_relaxed_bare_face": "each element's outermost atom lies at a depth of 0.0 Å for B and 0.2 Å for Zr", "note": "The lattice lengths are the unstrained crystal's, and the bare levels the strained film's.", "bare_work_function_eV": 4.07}, "fit": "3 cells of ZrB₂(10-11) on 2 of BeO(11-20), with [1-10-1] along [1-101], in 40.7 Å² and 150 atoms; the film is strained by −1.9% and −2.6% in the plane and +0.5% along its normal", "values": {"electron_barrier_eV": 4.59, "hole_barrier_eV": 5.0, "work_of_separation_J_per_m2": 0.5, "shortest_distance_across_A": 1.74, "interface_dipole_eV": 0.51}, "standard_errors": {}, "definitions": {"electron_barrier_eV": "The substrate's conduction edge less the Fermi level.", "hole_barrier_eV": "The Fermi level less the substrate's valence edge.", "work_of_separation_J_per_m2": "The energy to part the interface into two relaxed slabs, with the film still strained.", "shortest_distance_across_A": "The shortest distance between an atom of the substrate and one of the film.", "interface_dipole_eV": "How far joining raises the film's levels against the substrate's, from where a common vacuum level puts them."}, "search": ["the learned potential PET-MAD, with D3's dispersion, relaxed 32 placings, and has a work of separation of 1.17 J/m² for this one", "BeO ends, before relaxing and in one cell of its face, in Be₂O₂, Be₂O₂ at 1.3 Å, Be₂O₂ at 2.7 Å", "ZrB₂ ends, before relaxing and in one cell of its face, in B, Zr at 0.4 Å, B at 0.7 Å, B at 2.2 Å"], "other_endings": [], "bonding": "shortest distance across 1.74 Å (B–O, the film's atom first); contacts within 1.17 times their covalent radii and 0.7 Å of both atoms' shortest: B–O 2.5 per nm² at 1.74 Å, B–Be 2.5 per nm² at 2.10 Å, Zr–O 4.9 per nm² at 2.28–2.62 Å, Zr–Be 7.4 per nm² at 2.69–2.96 Å", "structure": {"cell_A": [[4.366, 4.657, 0.0], [-4.366, 4.657, 0.0], [0.0, 0.0, 43.2]], "symbols": "Be Be O O Be Be O O Be Be O O Be Be O O Be Be O O Be Be O O Be Be O O Be Be O O Be Be O O Be Be O O Be Be O O Be Be O O Be Be O O Be Be O O Be Be O O Be Be O O Be Be O O Be Be O O Be Be O O Be Be O O Be Be O O Be Be O O Be Be O O Be Be O O B Zr B B Zr B B Zr B B Zr B B Zr B B Zr B B Zr B B Zr B B Zr B B Zr B B Zr B B Zr B B Zr B B Zr B B Zr B B Zr B B Zr B B Zr B", "substrate_atoms": 96, "positions_from_the_learned_potential_A": [[-0.11, 5.27, 7.78], [2.07, 4.05, 7.78], [-1.61, 5.41, 7.59], [0.57, 3.9, 7.6], [0.0, 7.75, 8.86], [-2.18, 6.23, 8.86], [2.72, 3.11, 8.89], [0.54, 1.55, 8.89], [-0.0, 5.43, 10.26], [2.18, 3.89, 10.26], [-1.65, 5.44, 10.25], [0.53, 3.88, 10.25], [-0.0, 7.76, 11.59], [-2.18, 6.21, 11.59], [2.72, 3.1, 11.59], [0.53, 1.55, 11.59], [-0.0, 5.43, 12.93], [2.18, 3.88, 12.93], [-1.65, 5.43, 12.93], [0.53, 3.88, 12.93], [-0.0, 7.76, 14.27], [-2.18, 6.21, 14.27], [2.72, 3.1, 14.27], [0.53, 1.55, 14.27], [-0.0, 5.43, 15.62], [2.18, 3.88, 15.62], [-1.65, 5.43, 15.62], [0.53, 3.88, 15.62], [-0.0, 7.76, 16.96], [-2.18, 6.21, 16.96], [2.72, 3.1, 16.96], [0.53, 1.55, 16.96], [-0.0, 5.44, 18.28], [2.19, 3.88, 18.29], [-1.65, 5.44, 18.33], [0.55, 3.89, 18.29], [-0.0, 7.74, 19.61], [-2.18, 6.21, 19.66], [2.73, 3.1, 19.68], [0.53, 1.55, 19.67], [-0.0, 5.43, 20.99], [2.18, 3.89, 20.99], [-1.64, 5.43, 21.03], [0.58, 3.9, 20.93], [-0.08, 7.67, 22.16], [-2.21, 6.08, 22.41], [2.7, 3.03, 22.4], [0.57, 1.55, 22.35], [-0.11, 0.61, 7.78], [-2.29, 4.05, 7.78], [2.76, 5.41, 7.59], [0.57, 8.56, 7.6], [0.0, 3.09, 8.86], [2.19, 6.23, 8.86], [-1.65, 3.11, 8.89], [0.54, 6.21, 8.89], [-0.0, 0.77, 10.26], [-2.19, 3.89, 10.26], [2.72, 5.44, 10.25], [0.53, 8.53, 10.25], [-0.0, 3.1, 11.59], [2.18, 6.21, 11.59], [-1.65, 3.1, 11.59], [0.53, 6.21, 11.59], [-0.0, 0.78, 12.93], [-2.18, 3.88, 12.93], [2.72, 5.43, 12.93], [0.53, 8.54, 12.93], [-0.0, 3.1, 14.27], [2.18, 6.21, 14.27], [-1.65, 3.1, 14.27], [0.53, 6.21, 14.27], [-0.0, 0.78, 15.62], [-2.18, 3.88, 15.62], [2.72, 5.43, 15.62], [0.53, 8.54, 15.62], [-0.0, 3.1, 16.96], [2.18, 6.21, 16.96], [-1.65, 3.1, 16.96], [0.53, 6.21, 16.96], [-0.01, 0.77, 18.28], [-2.19, 3.89, 18.27], [2.72, 5.42, 18.33], [0.53, 8.54, 18.32], [-0.01, 3.1, 19.54], [2.18, 6.21, 19.64], [-1.65, 3.1, 19.6], [0.54, 6.21, 19.65], [-0.02, 0.73, 20.99], [-2.17, 3.88, 20.95], [2.72, 5.4, 21.06], [0.53, 8.54, 21.0], [-0.08, 2.86, 21.84], [2.18, 6.31, 22.34], [-1.52, 3.05, 22.1], [0.56, 6.28, 22.28], [2.53, 6.34, 35.61], [0.68, 7.9, 35.36], [-1.24, 3.24, 35.1], [-0.12, 3.24, 33.56], [2.34, 6.34, 33.17], [0.43, 7.9, 32.86], [-2.85, 3.24, 31.38], [-0.39, 3.24, 31.02], [2.06, 6.35, 30.67], [-1.22, 1.69, 29.21], [1.23, 7.9, 28.86], [-0.68, 3.24, 28.5], [0.41, 6.34, 27.03], [-1.51, 1.68, 26.72], [0.95, 7.91, 26.32], [-2.31, 3.25, 24.85], [0.23, 6.29, 24.51], [2.63, 6.32, 24.38], [-1.84, 4.79, 35.61], [0.68, 1.69, 35.36], [-1.24, 6.34, 35.1], [-0.12, 6.34, 33.56], [-2.03, 4.79, 33.17], [0.43, 1.69, 32.86], [1.52, 1.69, 31.38], [-0.39, 6.35, 31.02], [-2.31, 4.79, 30.67], [-1.22, 4.79, 29.21], [1.23, 1.69, 28.86], [-0.68, 6.35, 28.49], [-3.96, 4.8, 27.02], [-1.51, 4.8, 26.71], [0.97, 1.7, 26.32], [-2.23, 6.37, 24.85], [-4.14, 4.89, 24.48], [-1.72, 4.82, 24.27], [2.53, 3.24, 35.61], [0.68, 4.79, 35.36], [3.12, 4.79, 35.1], [-0.12, 0.14, 33.56], [2.34, 3.24, 33.17], [0.43, 4.79, 32.86], [1.52, 4.79, 31.38], [3.98, 4.79, 31.02], [2.06, 3.24, 30.67], [-1.22, 7.9, 29.21], [1.23, 4.79, 28.85], [3.69, 4.79, 28.5], [0.4, 3.24, 27.02], [2.88, 3.24, 26.69], [0.96, 4.77, 26.31], [2.09, 4.76, 24.78], [0.13, 3.2, 24.54], [2.64, 3.25, 24.04]], "relaxed_positions_A": [[-0.11, 5.27, 7.78], [2.07, 4.05, 7.78], [-1.61, 5.41, 7.59], [0.57, 3.9, 7.6], [0.0, 7.75, 8.86], [-2.18, 6.23, 8.86], [2.72, 3.11, 8.89], [0.54, 1.55, 8.89], [-0.0, 5.43, 10.26], [2.18, 3.89, 10.26], [-1.65, 5.44, 10.25], [0.53, 3.88, 10.25], [-0.0, 7.76, 11.59], [-2.18, 6.21, 11.59], [2.72, 3.1, 11.59], [0.53, 1.55, 11.59], [-0.0, 5.43, 12.93], [2.18, 3.88, 12.93], [-1.65, 5.43, 12.93], [0.53, 3.88, 12.93], [-0.0, 7.76, 14.27], [-2.18, 6.21, 14.27], [2.72, 3.1, 14.27], [0.53, 1.55, 14.27], [-0.0, 5.43, 15.62], [2.18, 3.88, 15.62], [-1.65, 5.43, 15.62], [0.53, 3.88, 15.62], [-0.0, 7.76, 16.96], [-2.18, 6.21, 16.96], [2.72, 3.1, 16.96], [0.53, 1.55, 16.96], [0.0, 5.44, 18.31], [2.19, 3.88, 18.32], [-1.65, 5.44, 18.31], [0.54, 3.89, 18.29], [0.0, 7.75, 19.65], [-2.18, 6.21, 19.67], [2.72, 3.1, 19.67], [0.52, 1.55, 19.66], [0.01, 5.44, 21.04], [2.18, 3.88, 21.04], [-1.64, 5.43, 21.02], [0.57, 3.89, 20.94], [-0.08, 7.7, 22.27], [-2.22, 6.12, 22.4], [2.67, 3.02, 22.39], [0.57, 1.53, 22.33], [-0.11, 0.61, 7.78], [-2.29, 4.05, 7.78], [2.76, 5.41, 7.59], [0.57, 8.56, 7.6], [0.0, 3.09, 8.86], [2.19, 6.23, 8.86], [-1.65, 3.11, 8.89], [0.54, 6.21, 8.89], [-0.0, 0.77, 10.26], [-2.19, 3.89, 10.26], [2.72, 5.44, 10.25], [0.53, 8.53, 10.25], [-0.0, 3.1, 11.59], [2.18, 6.21, 11.59], [-1.65, 3.1, 11.59], [0.53, 6.21, 11.59], [-0.0, 0.78, 12.93], [-2.18, 3.88, 12.93], [2.72, 5.43, 12.93], [0.53, 8.54, 12.93], [-0.0, 3.1, 14.27], [2.18, 6.21, 14.27], [-1.65, 3.1, 14.27], [0.53, 6.21, 14.27], [-0.0, 0.78, 15.62], [-2.18, 3.88, 15.62], [2.72, 5.43, 15.62], [0.53, 8.54, 15.62], [-0.0, 3.1, 16.96], [2.18, 6.21, 16.96], [-1.65, 3.1, 16.96], [0.53, 6.21, 16.96], [-0.0, 0.77, 18.31], [-2.19, 3.89, 18.29], [2.72, 5.43, 18.32], [0.53, 8.54, 18.31], [-0.01, 3.11, 19.57], [2.18, 6.2, 19.68], [-1.65, 3.11, 19.6], [0.54, 6.21, 19.66], [-0.02, 0.72, 21.02], [-2.17, 3.89, 20.98], [2.72, 5.4, 21.05], [0.53, 8.53, 21.02], [-0.08, 2.86, 21.87], [2.19, 6.33, 22.39], [-1.52, 3.05, 22.1], [0.57, 6.28, 22.31], [2.51, 6.37, 35.71], [0.66, 7.92, 35.46], [-1.26, 3.26, 35.21], [-0.14, 3.26, 33.66], [2.32, 6.37, 33.27], [0.41, 7.92, 32.96], [-2.87, 3.26, 31.48], [-0.41, 3.26, 31.13], [2.04, 6.37, 30.77], [-1.24, 1.71, 29.32], [1.22, 7.92, 28.95], [-0.69, 3.26, 28.6], [0.41, 6.37, 27.12], [-1.51, 1.7, 26.79], [0.95, 7.93, 26.39], [-2.3, 3.28, 24.94], [0.22, 6.32, 24.56], [2.64, 6.35, 24.44], [-1.86, 4.81, 35.71], [0.66, 1.71, 35.46], [-1.26, 6.37, 35.21], [-0.14, 6.37, 33.66], [-2.05, 4.81, 33.27], [0.41, 1.71, 32.96], [1.5, 1.71, 31.48], [-0.41, 6.37, 31.13], [-2.33, 4.82, 30.77], [-1.24, 4.82, 29.32], [1.22, 1.71, 28.95], [-0.68, 6.37, 28.6], [-3.96, 4.82, 27.11], [-1.5, 4.83, 26.79], [0.98, 1.73, 26.4], [-2.24, 6.4, 24.93], [-4.16, 4.89, 24.57], [-1.71, 4.85, 24.36], [2.51, 3.26, 35.71], [0.66, 4.82, 35.46], [3.1, 4.81, 35.21], [-0.14, 0.16, 33.66], [2.32, 3.26, 33.27], [0.41, 4.81, 32.96], [1.5, 4.82, 31.48], [3.96, 4.82, 31.13], [2.04, 3.26, 30.77], [-1.24, 7.92, 29.32], [1.22, 4.81, 28.95], [3.68, 4.82, 28.6], [0.4, 3.26, 27.11], [2.88, 3.27, 26.79], [0.97, 4.79, 26.4], [2.1, 4.78, 24.89], [0.12, 3.25, 24.61], [2.65, 3.27, 24.11]], "largest_force_eV_per_A": 0.046}, "run_times": ["structure search with the learned potential PET-MAD and D3 (150 atoms): 361 s on 16 vCPUs (AMD EPYC).", "r²SCAN+rVV10 potentials and edges of a bulk crystal in our DFT code (4 atoms): 3 s on 16 vCPUs (AMD EPYC).", "HSE06 band edges of a bulk crystal in our DFT code (4 atoms): 4 s on 16 vCPUs (AMD EPYC).", "r²SCAN+rVV10 relaxation of a slab in our DFT code, 3 runs (54 to 150 atoms): 58 to 519 s each on 16 vCPUs (AMD EPYC, Intel Xeon).", "r²SCAN+rVV10 single point of a slab in our DFT code, 3 runs (54 to 150 atoms): 29 to 219 s each on 16 vCPUs (AMD EPYC, Intel Xeon)."]}